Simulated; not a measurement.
{"series": "Pd clusters on Ta(110)", "what_changes": "the number of atoms", "about": "These values are gathered from the members' own records, and the series may have further members that aren't given here. A pair of members is compared in the methods that have both. The methods disagree on it if two put it in opposite orders, each by more than any stated margin, and it's otherwise too close to tell if one is within that margin. Signs are counted likewise. A percentage is null where the mean size is within the margin. Agreement between methods doesn't show that they're right.", "quantities": [{"quantity": "binding of the last atom, against a lone adatom, in eV", "methods_and_checks": ["Slab DFT in our DFT code, on the lowest flat and heaped clusters that a search with learned potentials and DFT found. Each semilocal method relaxed those, and any hybrid's or VASP's values are single points. A positive binding is a gain. One that breaks or much stretches a bond of the slab counts as reacted, and is used only where no other was found, or where most clusters react. A cluster is heaped if an atom sits on top of others, or stands over 1.2 Å above one and clearly further from the slab, so an upright one counts. Any other is called flat, and can be tilted, puckered or even three-dimensional. Either may be a saddle. This method missed our own marks against measurements. In r²SCAN+rVV10, dimers' binding on metals had a median error of 47% (0.09 eV; always guessing the measured median gives 34%), too strong in 6 of 14, with the right sign in 10 of 11 changes over 0.1 eV. Lone atoms' binding, nearly all on metals, had a median error of 26% (0.53 eV; always guessing the measured median gives 15%), too strong in 21 of 26, with the right sign in 48 of 62 changes over 0.1 eV. Whether the flat cluster of six is the lower gave the observed wetting in 50 of 59 pairs, and wrongly said 'wets' in 9 and 'does not wet' in 0, while guessing that metals alone are wetted gets 50. No nitride, silica or passivated face was among these. The search can miss a form's lowest cluster, and the slab, its mesh or a sheet's cell can be too small. A search of twice the effort from another seed, on 25 random pairs whose surface mostly stays intact, ended over 0.1 eV lower for 8 of 129 structures and as much higher for 1 (by at most 1.2 eV, or 11% of that one's binding against free atoms). It found 6 forms that the first hadn't, and missed 3. With a denser mesh (and a metal one layer thicker) or a wider sheet, the binding per atom of 12 clusters of four against free atoms moved by at most 0.09 eV (2%). Heaped less flat moved by at most 0.11 eV (10% of its mean size), but for one case whose new search missed the lowest heap, by 2.0 eV."], "members": [{"member": "2 atoms", "note": "Its own record lists doubts.", "r²SCAN+rVV10": 0.01, "RPBE": -0.05, "PBEsol": 0.04}, {"member": "3 atoms", "note": "Its own record lists doubts.", "r²SCAN+rVV10": 0.07, "RPBE": 0.0, "PBEsol": 0.11}, {"member": "4 atoms", "note": "Its own record lists doubts.", "r²SCAN+rVV10": 0.1, "RPBE": 0.01, "PBEsol": 0.13}, {"member": "5 atoms", "note": "Its own record lists doubts.", "r²SCAN+rVV10": 0.08, "RPBE": 0.01, "PBEsol": 0.12}, {"member": "6 atoms", "note": "Its own record lists doubts.", "r²SCAN+rVV10": -0.26, "RPBE": -0.49, "PBEsol": -0.21}], "agreement": {"margin": 0.05, "all methods": {"on_each_member's_sign": {"agree": 1, "disagree": 0, "too_close_to_tell": 4}, "on_each_pair's_order": {"agree": 6, "disagree": 0, "too_close_to_tell": 4}}, "RPBE against r²SCAN+rVV10": {"on_each_member's_sign": {"agree": 1, "disagree": 0, "too_close_to_tell": 4}, "on_each_pair's_order": {"agree": 6, "disagree": 0, "too_close_to_tell": 4}, "mean_difference": -0.104, "mean_absolute_difference_as_percent_of_the_mean_size": 100.0, "mean_absolute_difference_in_changes_between_members_as_percent_of_their_mean_size": 45.6}, "PBEsol against r²SCAN+rVV10": {"on_each_member's_sign": {"agree": 4, "disagree": 0, "too_close_to_tell": 1}, "on_each_pair's_order": {"agree": 7, "disagree": 0, "too_close_to_tell": 3}, "mean_difference": 0.038, "mean_absolute_difference_as_percent_of_the_mean_size": 36.5, "mean_absolute_difference_in_changes_between_members_as_percent_of_their_mean_size": 6.3}}}, {"quantity": "energy per atom over the bulk metal, in eV", "methods_and_checks": ["Slab DFT in our DFT code, on the lowest flat and heaped clusters that a search with learned potentials and DFT found. Each semilocal method relaxed those, and any hybrid's or VASP's values are single points. A positive binding is a gain. One that breaks or much stretches a bond of the slab counts as reacted, and is used only where no other was found, or where most clusters react. A cluster is heaped if an atom sits on top of others, or stands over 1.2 Å above one and clearly further from the slab, so an upright one counts. Any other is called flat, and can be tilted, puckered or even three-dimensional. Either may be a saddle. This method missed our own marks against measurements. In r²SCAN+rVV10, dimers' binding on metals had a median error of 47% (0.09 eV; always guessing the measured median gives 34%), too strong in 6 of 14, with the right sign in 10 of 11 changes over 0.1 eV. Lone atoms' binding, nearly all on metals, had a median error of 26% (0.53 eV; always guessing the measured median gives 15%), too strong in 21 of 26, with the right sign in 48 of 62 changes over 0.1 eV. Whether the flat cluster of six is the lower gave the observed wetting in 50 of 59 pairs, and wrongly said 'wets' in 9 and 'does not wet' in 0, while guessing that metals alone are wetted gets 50. No nitride, silica or passivated face was among these. The search can miss a form's lowest cluster, and the slab, its mesh or a sheet's cell can be too small. A search of twice the effort from another seed, on 25 random pairs whose surface mostly stays intact, ended over 0.1 eV lower for 8 of 129 structures and as much higher for 1 (by at most 1.2 eV, or 11% of that one's binding against free atoms). It found 6 forms that the first hadn't, and missed 3. With a denser mesh (and a metal one layer thicker) or a wider sheet, the binding per atom of 12 clusters of four against free atoms moved by at most 0.09 eV (2%). Heaped less flat moved by at most 0.11 eV (10% of its mean size), but for one case whose new search missed the lowest heap, by 2.0 eV."], "members": [{"member": "2 atoms", "note": "Its own record lists doubts.", "r²SCAN+rVV10": -1.03, "RPBE": -1.25, "PBEsol": -0.95}, {"member": "3 atoms", "note": "Its own record lists doubts.", "r²SCAN+rVV10": -1.05, "RPBE": -1.26, "PBEsol": -0.98}, {"member": "4 atoms", "note": "Its own record lists doubts.", "r²SCAN+rVV10": -1.07, "RPBE": -1.27, "PBEsol": -1.0}, {"member": "5 atoms", "note": "Its own record lists doubts.", "r²SCAN+rVV10": -1.08, "RPBE": -1.27, "PBEsol": -1.01}, {"member": "6 atoms", "note": "Its own record lists doubts.", "r²SCAN+rVV10": -1.02, "RPBE": -1.19, "PBEsol": -0.96}], "agreement": {"margin": 0.04, "all methods": {"on_each_member's_sign": {"agree": 5, "disagree": 0}, "on_each_pair's_order": {"agree": 1, "disagree": 0, "too_close_to_tell": 9}}, "RPBE against r²SCAN+rVV10": {"on_each_member's_sign": {"agree": 5, "disagree": 0}, "on_each_pair's_order": {"agree": 2, "disagree": 0, "too_close_to_tell": 8}, "mean_difference": -0.198, "mean_absolute_difference_as_percent_of_the_mean_size": 18.9, "mean_absolute_difference_in_changes_between_members_as_percent_of_their_mean_size": null}, "PBEsol against r²SCAN+rVV10": {"on_each_member's_sign": {"agree": 5, "disagree": 0}, "on_each_pair's_order": {"agree": 2, "disagree": 0, "too_close_to_tell": 8}, "mean_difference": 0.07, "mean_absolute_difference_as_percent_of_the_mean_size": 6.7, "mean_absolute_difference_in_changes_between_members_as_percent_of_their_mean_size": null}}}, {"quantity": "heaped less flat, for the whole cluster (positive if flat is lower), in eV", "methods_and_checks": ["Slab DFT in our DFT code, on the lowest flat and heaped clusters that a search with learned potentials and DFT found. Each semilocal method relaxed those, and any hybrid's or VASP's values are single points. A positive binding is a gain. One that breaks or much stretches a bond of the slab counts as reacted, and is used only where no other was found, or where most clusters react. A cluster is heaped if an atom sits on top of others, or stands over 1.2 Å above one and clearly further from the slab, so an upright one counts. Any other is called flat, and can be tilted, puckered or even three-dimensional. Either may be a saddle. This method missed our own marks against measurements. In r²SCAN+rVV10, dimers' binding on metals had a median error of 47% (0.09 eV; always guessing the measured median gives 34%), too strong in 6 of 14, with the right sign in 10 of 11 changes over 0.1 eV. Lone atoms' binding, nearly all on metals, had a median error of 26% (0.53 eV; always guessing the measured median gives 15%), too strong in 21 of 26, with the right sign in 48 of 62 changes over 0.1 eV. Whether the flat cluster of six is the lower gave the observed wetting in 50 of 59 pairs, and wrongly said 'wets' in 9 and 'does not wet' in 0, while guessing that metals alone are wetted gets 50. No nitride, silica or passivated face was among these. The search can miss a form's lowest cluster, and the slab, its mesh or a sheet's cell can be too small. A search of twice the effort from another seed, on 25 random pairs whose surface mostly stays intact, ended over 0.1 eV lower for 8 of 129 structures and as much higher for 1 (by at most 1.2 eV, or 11% of that one's binding against free atoms). It found 6 forms that the first hadn't, and missed 3. With a denser mesh (and a metal one layer thicker) or a wider sheet, the binding per atom of 12 clusters of four against free atoms moved by at most 0.09 eV (2%). Heaped less flat moved by at most 0.11 eV (10% of its mean size), but for one case whose new search missed the lowest heap, by 2.0 eV."], "members": [{"member": "5 atoms", "note": "Its own record lists doubts.", "r²SCAN+rVV10": 2.64, "RPBE": 2.54, "PBEsol": 2.48}, {"member": "6 atoms", "note": "Its own record lists doubts.", "r²SCAN+rVV10": 2.29, "RPBE": 2.06, "PBEsol": 2.18}], "agreement": {"margin": 0.05, "all methods": {"on_each_member's_sign": {"agree": 2, "disagree": 0}, "on_each_pair's_order": {"agree": 1, "disagree": 0}}, "RPBE against r²SCAN+rVV10": {"on_each_member's_sign": {"agree": 2, "disagree": 0}, "on_each_pair's_order": {"agree": 1, "disagree": 0}, "mean_difference": -0.165, "mean_absolute_difference_as_percent_of_the_mean_size": 6.7, "mean_absolute_difference_in_changes_between_members_as_percent_of_their_mean_size": 37.1}, "PBEsol against r²SCAN+rVV10": {"on_each_member's_sign": {"agree": 2, "disagree": 0}, "on_each_pair's_order": {"agree": 1, "disagree": 0}, "mean_difference": -0.135, "mean_absolute_difference_as_percent_of_the_mean_size": 5.5, "mean_absolute_difference_in_changes_between_members_as_percent_of_their_mean_size": 14.3}}}]}